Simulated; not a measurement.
{"property": "nucleation of a metal on a surface: a small cluster, flat against heaped", "metal": "Ru", "atoms": 6, "substrate": "bare WC(0001), ending in W", "series": ["Ru clusters on bare WC(0001), ending in W, by the number of atoms", "Clusters of 6 atoms on bare WC(0001), ending in W, by the metal", "Clusters of 6 Ru atoms, by the substrate"], "slab": "The slab was cut from the bulk crystal, with 7 atomic layers, and W outermost on both sides. The lowest 3 are held at the bulk's places. Its cell has 84 atoms.", "method": "Plane-wave PAW DFT, with a dipole correction, a 3×3 k-mesh and 0.15 eV of Gaussian smearing, from which the energies are extrapolated to none. r²SCAN+rVV10 (cutoff 450 eV) chose the structures. RPBE (420 eV) and PBEsol (420 eV) relaxed those again wherever they give a value, with no wider search. All are on r²SCAN+rVV10's lattice. In the DFT code each final energy had a search for lower electronic states with collinear spins, which doesn't try every magnetic order. There is no spin–orbit, zero-point or thermal term, and no vibrations were calculated. The free atom is in each method's lowest state, which needn't be the real atom's.", "search": "The learned potentials PET-MAD-S v1.6.0 and PET-OMat-S v1.0.0 (with D3) and a third one relaxed 490 random, grown and altered starts, and any that split or came within 4.3 Å of its periodic image was dropped. r²SCAN+rVV10 at 450 eV on a 2×2 k-mesh shifted off Γ began to relax 22 of their low structures, and went on with 3, of which 2 had the full settings. A potential also chose some of the relaxations' steps, but every structure here ends on DFT's own forces (at most 0.06 eV/Å, or 0.08 in the other relaxed methods).", "definitions": "A cluster is heaped if an atom sits on top of others, or stands over 1.2 Å above one and clearly further from the slab, so an upright one counts. Any other is called flat, and can be tilted, puckered or even three-dimensional. Either may be a saddle. One under which a bond of the slab has parted counts apart, as reacted. Reactions, alloying and defects weren't searched for. But for their difference, the energies are of the lower of flat and heaped, and a positive binding is a gain.", "known_errors": "This method missed our own marks against measurements. In r²SCAN+rVV10, dimers' binding on metals had a median error of 47% (0.09 eV; always guessing the measured median gives 34%), too strong in 6 of 14, with the right sign in 10 of 11 changes over 0.1 eV. Lone atoms' binding, nearly all on metals, had a median error of 26% (0.53 eV; always guessing the measured median gives 15%), too strong in 21 of 26, with the right sign in 48 of 62 changes over 0.1 eV. Whether the flat cluster of six is the lower gave the observed wetting in 50 of 59 pairs, and wrongly said 'wets' in 9 and 'does not wet' in 0, while guessing that metals alone are wetted gets 50. No nitride, silica or passivated face was among these. A search of twice the effort from another seed, on 25 random pairs of this sort, ended over 0.1 eV lower for 8 of 129 structures and as much higher for 1 (by at most 1.2 eV, or 11% of that one's binding against free atoms). It found 6 forms that the first hadn't, and missed 3. With a denser mesh (and a metal one layer thicker) or a wider sheet, the binding per atom of 12 clusters of four against free atoms moved by at most 0.09 eV (2%). Heaped less flat moved by at most 0.11 eV (10% of its mean size), but for one case whose new search missed the lowest heap, by 2.0 eV.", "doubts": ["Some of these results are doubtful; see the notes after them."], "energies_eV": {"heaped less flat, for the whole cluster (positive if flat is lower)": {"r²SCAN+rVV10": 2.99, "RPBE": 2.85, "PBEsol": 3.16}, "binding per atom, against lone adatoms": {"r²SCAN+rVV10": 0.47, "RPBE": 0.34, "PBEsol": 0.47}, "binding of the last atom, against a lone adatom": {"r²SCAN+rVV10": 1.09, "RPBE": 0.87, "PBEsol": 1.08}, "energy per atom over the bulk metal": {"r²SCAN+rVV10": 0.23, "RPBE": 0.1, "PBEsol": 0.27}, "binding per atom, against free atoms": {"r²SCAN+rVV10": 6.44, "RPBE": 5.88, "PBEsol": 7.5}, "binding against two clusters, of 4 and 2 atoms": {"r²SCAN+rVV10": 1.64, "RPBE": 1.32, "PBEsol": 1.66}, "binding against two clusters, of 3 and 3 atoms": {"r²SCAN+rVV10": 1.44, "RPBE": 1.19, "PBEsol": 1.5}}, "agreement_on_the_sign": {"heaped less flat, for the whole cluster (positive if flat is lower)": "all 3 methods agree", "binding per atom, against lone adatoms": "all 3 methods agree"}, "structures_in_r²SCAN+rVV10": {"surface_cell_ang": [[10.07, 0.0], [-5.04, 8.72]], "flat": {"shape": "planar", "raised_atoms": 0, "distances_between_neighbours_ang": [2.65, 2.65, 2.65, 2.71, 2.71, 2.71, 2.71, 2.71, 2.71], "each_atom's_nearest_in_the_slab_ang": ["W 2.53, W 2.61, W 2.61", "W 2.49, W 2.49, W 2.68", "W 2.49, W 2.49, W 2.68", "W 2.49, W 2.49, W 2.68", "W 2.53, W 2.61, W 2.61", "W 2.53, W 2.61, W 2.61"], "heights_over_the_clean_slab's_highest_atom_but_H_ang": [1.97, 1.95, 1.95, 1.95, 1.97, 1.97], "largest_move_of_a_slab_atom_but_H_ang": 0.05, "bader_charge_e": -2.68, "atoms'_Hirshfeld_moments_muB": [0.0, 0.0, 0.0, 0.0, 0.0, 0.0], "moment_of_the_cell_muB": 0.0, "work_function_eV": 3.9, "binding_within_the_cluster_lifted_off_and_frozen_eV": 14.1, "binding_of_that_frozen_cluster_to_the_slab_eV": 24.55, "distance_to_its_periodic_image_ang": 5.4, "atoms_from_its_middle_ang": ["Ru 1.53 0.00 0.01", "Ru 1.57 -2.71 -0.01", "Ru 1.57 2.71 -0.01", "Ru -3.13 0.00 -0.01", "Ru -0.76 1.32 0.01", "Ru -0.76 -1.32 0.01"], "nearest_slab_atoms_ang": ["W 2.54 1.45 -1.91", "W -0.02 2.92 -1.91", "W -2.52 -1.47 -1.91", "W -0.02 -2.92 -1.91", "W -2.52 1.47 -1.91", "W 2.54 -1.44 -1.91", "W 0.00 0.00 -2.00", "W -5.00 0.00 -1.93", "W 2.50 -4.33 -1.93", "W 2.50 4.33 -1.93", "C -3.36 0.00 -3.32", "C 1.68 -2.91 -3.32", "C 1.68 2.91 -3.32", "C -0.84 -1.46 -3.36", "C -0.84 1.47 -3.36", "C 1.69 0.00 -3.36"]}, "heaped": {"shape": "three-dimensional", "raised_atoms": 1, "distances_between_neighbours_ang": [2.42, 2.5, 2.5, 2.64, 2.64, 2.65, 2.65, 2.79, 2.79, 2.8], "each_atom's_nearest_in_the_slab_ang": ["W 2.53, W 2.58, W 2.61", "W 2.53, W 2.58, W 2.61", "W 2.58, W 2.62, W 2.62", "W 2.49, W 2.51, W 2.77", "W 3.85", "W 2.49, W 2.51, W 2.77"], "heights_over_the_clean_slab's_highest_atom_but_H_ang": [1.97, 1.97, 2.01, 1.98, 3.86, 1.98], "largest_move_of_a_slab_atom_but_H_ang": 0.05, "bader_charge_e": -2.02, "atoms'_Hirshfeld_moments_muB": [0.0, 0.0, 0.6, 0.9, 2.0, 0.9], "moment_of_the_cell_muB": 4.1, "work_function_eV": 4.21, "binding_within_the_cluster_lifted_off_and_frozen_eV": 16.07, "binding_of_that_frozen_cluster_to_the_slab_eV": 19.59, "distance_to_its_periodic_image_ang": 5.4, "atoms_from_its_middle_ang": ["Ru 1.87 -0.44 -0.32", "Ru -0.55 -1.84 -0.32", "Ru -0.55 0.94 -0.29", "Ru 1.79 2.19 -0.32", "Ru 0.23 -0.40 1.57", "Ru -2.80 -0.45 -0.32"], "nearest_slab_atoms_ang": ["W 0.26 2.47 -2.26", "W -2.27 1.01 -2.26", "W 2.82 0.98 -2.26", "W -2.26 -1.96 -2.26", "W 0.27 -0.47 -2.28", "W 0.26 -3.40 -2.26", "W 2.81 -1.93 -2.26", "W 2.80 3.88 -2.26", "W -4.76 -0.48 -2.26", "C 1.96 -0.48 -3.67", "C -0.57 -1.94 -3.67", "C 1.96 2.44 -3.66", "C -3.09 -0.47 -3.66"]}}, "lone_adatom": {"binding_against_the_free_atom_eV": {"r²SCAN+rVV10": 5.97, "RPBE": 5.54, "PBEsol": 7.02}, "in_r²SCAN+rVV10": {"each_atom's_nearest_in_the_slab_ang": ["W 2.47, W 2.47, W 2.47"], "heights_over_the_clean_slab's_highest_atom_but_H_ang": [1.83], "largest_move_of_a_slab_atom_but_H_ang": 0.05, "bader_charge_e": -0.6, "atoms'_Hirshfeld_moments_muB": [0.7], "moment_of_the_cell_muB": 0.8, "work_function_eV": 4.53}}, "free_atom's_unpaired_electrons": {"r²SCAN+rVV10": 4.0, "RPBE": 4.0, "PBEsol": 4.0}, "bulk_metal_cohesive_energy_eV": {"r²SCAN+rVV10": 6.67, "RPBE": 5.98, "PBEsol": 7.77}, "clean_slab_in_r²SCAN+rVV10": {"work_function_eV": 5.18}, "other_runs": "Those of the lone adatom, the clean slab and the other references are in this pair's record of two atoms, and each smaller cluster's in its own.", "notes_on_the_results": {"doubts": ["With 4 Ru a learned potential gave a lower structure that came too near its periodic image, such as an endless chain, so a larger cell may hold a lower and longer shape."]}, "run_times": ["relaxations with a learned potential, and not DFT, 5 runs (90 atoms): 1 to 21 s each on one shared H100.", "search for a cluster's structures on the learned potential PET-MAD-S v1.6.0 (90 atoms): 539 s on 8 vCPUs (Intel Xeon).", "search for a cluster's structures on the learned potential PET-OMat-S v1.0.0 (90 atoms): 319 s on 8 vCPUs (AMD EPYC).", "r²SCAN+rVV10 points of a first look at a cluster, in the DFT code, 15 runs (90 atoms): 199 to 2,763 s each on 8 vCPUs (AMD EPYC, Intel Xeon).", "r²SCAN+rVV10 points of a first look at a cluster (first steps chosen on PET-MAD-S v1.6.0, corrected to them), in the DFT code, 7 runs (90 atoms): 193 to 408 s each on 8 vCPUs (AMD EPYC, Intel Xeon).", "r²SCAN+rVV10 points that relax a cluster (first steps chosen on PET-MAD-S v1.6.0, corrected to them), in the DFT code, 2 runs (90 atoms): 248 to 275 s each on 8 vCPUs (AMD EPYC).", "r²SCAN+rVV10 points that relax a cluster, with the search for lower states, in the DFT code (90 atoms): 397 s on 16 vCPUs (AMD EPYC).", "r²SCAN+rVV10 points that relax a cluster, with the search for lower states (first steps chosen on PET-MAD-S v1.6.0, corrected to them), in the DFT code (90 atoms): 1,031 s on 16 vCPUs (Intel Xeon).", "RPBE points that relax a cluster, with the search for lower states, in the DFT code (90 atoms): 313 s on 16 vCPUs (Intel Xeon).", "PBEsol points that relax a cluster, with the search for lower states, in the DFT code (90 atoms): 191 s on 16 vCPUs (AMD EPYC).", "r²SCAN+rVV10 single points of a cluster lifted off its slab, with the search for lower states, in the DFT code, 2 runs (6 atoms): 368 to 1,771 s each on 8 vCPUs (AMD EPYC, Intel Xeon).", "RPBE points that relax a cluster, with the search for lower states (first steps chosen on PET-MAD-S v1.6.0, corrected to them), in the DFT code (90 atoms): 437 s on 16 vCPUs (AMD EPYC).", "PBEsol points that relax a cluster, with the search for lower states (first steps chosen on PET-MAD-S v1.6.0, corrected to them), in the DFT code (90 atoms): 405 s on 16 vCPUs (AMD EPYC)."]}